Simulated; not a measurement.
{"formula": "V13Mo2", "space_group": "P-1", "property": "orbital make-up of the electronic states", "method": {"name": "r²SCAN, with Löwdin's projections of the states", "program": "our DFT code", "known_error": "In our tests on 61 crystals, our DFT code and VASP agreed within 0.05 eV on a centre and 1 point on a share nine times in ten, but another choice of orbitals often changes a share by 10 to 60% of itself, and typically moves a centre by 0.1 eV, or by 0.3 for an early metal's d and 0.7 for a metal's p."}, "notes": ["Our DFT code projects the states on free atoms' orbitals, made orthogonal by Löwdin's method, and our own script averages over energy, so counts and shares are approximate.", "A shell's centre is the mean energy of the middle 80% of its filled states, over all its element's atoms, and its marks are the means around their 10% and 90% points. Its count includes its share of the bonds, so a formally empty shell has one too.", "Energies are from the Fermi level, and states are counted down to −17 eV. A shell may have gaps between its marks, so its centre is a mean and needn't be a level. Weight in a distant band can pull a mark far out, and the centre too.", "Densities of states are of both spins, and are converged to about 5%, except beside narrow peaks and in dips. Those at the Fermi level are averaged over about 0.1 eV, so beside a steep edge they take in its tail.", "The rest of the states lies in shells that aren't named, such as most elements' outer s, or in no orbital, as between the atoms. Most metals' empty p shells aren't projected on, so their neighbours' counts and shares take in part of that weight.", "The remaining notes are on the crystal's structure and ground state.", "r²SCAN can give a metal moments that are too large, or that the real one lacks, and can choose the wrong order."], "caution": "The crystal's structure or ground state is in some doubt; see the notes after the results.", "structure": {"cell": {"a": 4.984, "b": 6.786, "c": 6.78, "alpha": 65.67, "beta": 81.35, "gamma": 81.68}, "sites": [["V", "1a", 0, 0, 0], ["V", "2i", 0.0674, 0.7367, 0.3999], ["V", "2i", 0.2025, 0.1993, 0.2003], ["V", "2i", 0.2668, 0.941, 0.5988], ["V", "2i", 0.3262, 0.6673, 0.9963], ["V", "2i", 0.4083, 0.3975, 0.397], ["V", "2i", 0.4723, 0.1347, 0.8016], ["Mo", "2i", 0.1344, 0.4656, 0.7951]], "relaxed_in": "r²SCAN", "starting_structure": "a guess, made by putting other elements into another crystal's structure, and relaxing or resizing it with learned potentials"}, "values": {"filled_shells": {"V 3d": {"electrons_per_atom": 3.9, "centre_eV": -1.48, "lower_mark_eV": -3.1, "upper_mark_eV": -0.3}, "Mo 4d": {"electrons_per_atom": 5.5, "centre_eV": -2.24, "lower_mark_eV": -3.6, "upper_mark_eV": -0.7}}, "states_at_the_fermi_level_per_eV_per_atom": 1.07, "mean_states_per_eV_per_atom_in_ranges_from_the_fermi_level": {"−1.5 to 0 eV": 1.57, "−0.3 to 0 eV": 1.25, "0 to 0.3 eV": 1.09, "0 to 1.5 eV": 0.76}, "shares_at_the_fermi_level_percent": {"V 3d": 79, "Mo 4d": 6, "the rest": 15}, "states_at_the_fermi_level_per_eV_per_atom_of_its_element": {"V 3d": 0.98, "Mo 4d": 0.46}}, "ground_state": {"method": "r²SCAN", "program": "our DFT code", "energy_above_hull_meV_per_atom": 5, "magnetic_order": "ferrimagnetic", "kind_of_order_is_decided_in_this_method": false}, "notes_on_the_results": {"notes": ["Within 1.5 eV of the Fermi level the density of states, per eV and atom and averaged over about 0.1 eV, is highest (1.78) at −1.30 eV. It stays above half of that from −1.88 to +0.42 eV, which reaches beyond those 1.5 eV. Within 1.5 eV of the Fermi level it is lowest (0.50) at +0.85 eV.", "The remaining notes are on the crystal's structure and ground state.", "The magnetic order is undecided, since the lowest states are too close to rank with confidence."]}, "run_times": {"this_property": ["Our DFT code, r²SCAN single point with density of states (15 atoms, 252 k-points, 1,694-point k-mesh for the density of states, spin-polarised): 7.7 min on 16 vCPUs (Intel Xeon)."]}}